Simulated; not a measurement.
{"film": "amorphous In–Zn oxide (In:Zn = 1:5)", "defect": "an oxygen vacancy", "series": "Oxygen vacancies in amorphous In–Zn oxide (In:Zn = 1:5), from site to site", "method": "Plane-wave PAW DFT in our DFT code, at the one k-point (¼, ¼, ¼) and at the film's own fixed lattice. r²SCAN found the structures, with the middle of a smooth cutoff at 330 eV in the searches and then at 540 eV. HSE06, DD-PBE0 and HISS are single points at those structures, at 510 eV. DD-PBE0 has 1/ε∞ = 0.253 of exact exchange, by the film's calculated ε∞, and HISS is a double range-separated hybrid. An even number of electrons was relaxed without spin, and then tested for a lower magnetic state in r²SCAN, but in the hybrids only at saddles with a narrow gap. \"HSE06, relaxed\" is no single point, but has each structure converged again in HSE06. At each charge DFT relaxed starting structures about the site, and for a full shell that stayed there a learned potential proposed more. The lowest form at the site was taken, which needn't be the lowest in the cell. Where hops were searched, it then settled, step by step, into any lower minimum that it reaches with its electrons kept, either over less than 0.2 eV or, if that minimum is no hop away, by a way no higher than its lowest hop. Values are for the settled form unless they say otherwise. A vacancy lies at that O site of the perfect film which is left over when all O are matched to those by the least movement, so it can move while trapped electrons stay on some of the same metals. An ionised one often settles at another site, and its main level then includes that move. Annealing, which wasn't done, would let an ionised one find lower sites and the glass close up further about it, and so raise its levels. A hop moves an O or H by over 1.5 Å to another site, or changes what an H is bonded to. It keeps any trapped electrons at every minimum and saddle on its way, and in r²SCAN has a barrier back of at least 0.15 eV. Its barrier is r²SCAN's highest saddle over the start, with no zero-point energy or correction for images. Where it has several, those within 0.1 eV of that one were tested too, and some lower ones, as where its prefactor is large. Its rate adds the waiting time over any of them that lengthens the wait by a quarter or more in some method. An untested one may still be the slowest. A rate is along that one way, and counts no time in any minimum but the start. A hop's end may fall further. A single hop may be undone, so these aren't the activation energies of diffusion. Climbing-image nudged elastic bands (NEBs) ran towards the likeliest neighbouring minima. A saddle was sought at each hump, and any that converged was relaxed down both sides, until saddles, or NEBs with no hump, joined the two ends, or a few rounds had run. The lowest hops found are given, with each sort of end in turn. Rates are from harmonic transition-state theory with quantum modes and no thermal expansion, times Skodje and Truhlar's tunnelling factor for a parabolic barrier. A prefactor is one saddle's rate divided by exp(−barrier/kT), so it includes the zero-point energy, which the barrier leaves out. Every method's rate has r²SCAN's prefactor, in which any other mode within 15 cm⁻¹ of zero counts as 15. The modes are the whole cell's, at the lower cutoff. Structures and charges are r²SCAN's. In, Ga and Zn count as bonded to O within 2.65, 2.35 and 2.5 Å, and to H within 2.45, 2.2 and 2.25. A bond to O is broken or made if it passes that by 0.15 Å on both sides. Coordinates are in Å from the O, the vacant site, the H or the middle of two H.", "film's_making": "The film is modelled by 6 cubic, periodic and stoichiometric cells of 150 atoms, with no surface and no hydrogen of their own. A learned potential cooled each from a melt, at 30 K/ps from 1,900 to 700 K, at no pressure. Most compositions were cooled more slowly, but those like this one then tend to crystallise. 2 more of this film's cells were dropped for beginning to crystallise. r²SCAN relaxed the cells to zero pressure, though a cube keeps a shear stress of about 1 GPa, and aged them: it put a vacancy (neutral, and +2) or a proton at each O, or a hydride beside each metal atom, relaxed, undid that and relaxed again, and kept any form that was over 0.04 eV lower with no O–O or metal–metal bond. A wider search can still find lower ones. A sputtered or ALD film isn't made so, and its structure may differ.", "known_errors": "At 34 sites r²SCAN's search was repeated with twice the effort and another seed. Of their 50 lowest barriers, 37 stayed within 0.05 eV. The rest moved by a median of 24%, and three several-fold, mostly as the defect began in another form. At the full cutoff and with opposite finite differences, 12 hops' r²SCAN prefactors moved by 0.08 of a decade (root mean square; 20%), but the harmonic approximation itself wasn't tested. Converged again in cells eight times as large, in r²SCAN at the lower cutoff, 61 barriers moved by 0.10 eV (root mean square; 12% of their mean), and most where the defect rearranges the film widely. Nine more had saddles whose filled level lay over r²SCAN's conduction edge or within 0.3 eV of it, and at least four of those ionised. Even with their electrons kept at the defect, the nine fell by 25% on average (17% in HSE06 at those structures), and two by over 75%. At the same structures, 31 r²SCAN barriers differed in VASP by 0.05 eV (root mean square; 6%). Against the RPA at the same structures, 36 barriers of defects with H were on average 12% lower in r²SCAN, and 7 to 8% in HSE06 and DD-PBE0, while HISS's scattered by 12%. For 24 of bare vacancies, the root mean square difference was 5% in HSE06 and DD-PBE0, 10% in r²SCAN and 14% in HISS. ", "lab_check": "We found no measured barrier or rate that is known to be this defect's, so these values are unchecked. Models of films' anneals and transistors' drift that were built on like calculations have missed their tests against measurements.", "cell": {"atoms": "In12 Zn60 O78", "side_Å": 12.24, "film's_density_g/cm³": 5.92}, "site": "cell 2, site 79 (InZn4), an O that was chosen at random, apart from its cell's others", "charges": [{"charge": "+2", "start": {"vacant_O_site_in_the_perfect_film,_which_isn't_the_chosen_one": {"its_metals_(and_how_many_O_each_has)": "Zn at 1.89 Å (4 O), Zn at 1.92 Å (4 O), Zn at 1.95 Å (4 O), Zn at 2.39 Å (5 O)", "Bader_charge_e": -1.27, "electron's_potential_energy_over_the_mean_at_O_eV": 0.13}}, "search": "12 relaxations at neighbouring places, 21 NEBs and 30 saddles", "hops": [{"hop": "the vacancy moves", "saddles_on_the_way": 2, "at_the_highest": "a rearrangement on the way", "film's_change": {"furthest_move": "O by 1.77 Å", "move_over_0.5_Å": "3 O", "bonds_broken": "1 In–O and 3 Zn–O", "bonds_made": "2 In–O and 1 Zn–O"}, "saddle": {"its_unstable_mode_moves_most": "O", "moving_O's_metals": "Zn at 1.92 Å (3 O), Zn at 1.93 Å (4 O), Zn at 1.96 Å (4 O)", "atoms_within_3.5_Å_of_the_moving_O_xyz": "O 0.00 0.00 0.00; Zn -1.82 0.44 -0.40; Zn 1.70 0.91 -0.04; Zn -0.01 -1.95 -0.19; Zn -0.08 -0.52 -2.57; In 0.44 0.77 2.76; O 1.21 2.22 1.42; O -1.53 2.35 -0.80; O -0.95 -1.98 -1.91; O 2.77 -0.09 1.33; Zn 0.02 3.18 0.09; O 1.77 -2.67 -0.24; O -3.21 -0.83 -0.55; O -1.01 -3.07 1.05", "imaginary_wavenumber_cm⁻¹": 134}, "end": {"metals_about_the_emptied_site": "InZn3"}, "end_over_the_start_eV": {"r²SCAN": 0.68, "HSE06": 0.8, "DD-PBE0": 0.8, "HISS": 0.87, "HSE06, relaxed": 0.8}, "barrier_eV": {"r²SCAN": 0.85, "HSE06": 0.95, "DD-PBE0": 0.95, "HISS": 1.01, "HSE06, relaxed": 0.95}, "barrier's_range_across_methods": {"eV": 0.16, "percent_of_their_mean": 17}, "repeats": [{"method": "Exact exchange with RPA correlation in our DFT code, on r²SCAN's orbitals, with a screening cutoff of 200 eV and at the same k-point and structures. The program warns of so coarse a mesh, but in one InGaZnO₄ cell a 2×2×2 one moved a level and two barriers by under 0.01 eV (about 1% of a barrier).", "barrier_eV": 0.98}], "zero-point_change_eV": -0.04, "other_saddles_that_slow_it": [{"over_r²SCAN's_highest_eV": {"r²SCAN": -0.09, "HSE06": -0.19, "DD-PBE0": -0.19, "HISS": -0.26}, "imaginary_wavenumber_cm⁻¹": 60, "zero-point_change_eV": -0.02, "prefactor_THz": {"100 °C": 22.0, "250 °C": 22.0, "400 °C": 22.0}}], "rates": {"100 °C": {"prefactor_THz": 160.0, "log10_of_the_rate_per_second": {"r²SCAN": 2.6, "HSE06": 1.3, "DD-PBE0": 1.3, "HISS": 0.5, "HSE06, relaxed": 1.3}, "range_in_decades": 2.0}, "250 °C": {"prefactor_THz": 150.0, "log10_of_the_rate_per_second": {"r²SCAN": 5.7, "HSE06": 5.0, "DD-PBE0": 5.0, "HISS": 4.4, "HSE06, relaxed": 5.0}, "range_in_decades": 1.3}, "400 °C": {"prefactor_THz": 150.0, "log10_of_the_rate_per_second": {"r²SCAN": 7.4, "HSE06": 6.9, "DD-PBE0": 6.9, "HISS": 6.6, "HSE06, relaxed": 6.9}, "range_in_decades": 0.9}}, "notes": ["Its rates count the other saddle given too, while the barrier and the prefactor beside them are those of r²SCAN's highest alone. A height over it is from single points at both saddles, as the search left them, with spin tested only at a narrow gap. Relaxed HSE06 takes HSE06's."]}, {"hop": "the vacancy moves", "saddles_on_the_way": 2, "at_the_highest": "a rearrangement on the way", "film's_change": {"furthest_move": "O by 2.18 Å", "move_over_0.5_Å": "5 O and 1 Zn", "bonds_broken": "1 In–O and 5 Zn–O", "bonds_made": "4 Zn–O"}, "saddle": {"its_unstable_mode_moves_most": "O", "moving_O's_metals": "Zn at 1.87 Å (4 O), Zn at 1.95 Å (4 O), Zn at 2.08 Å (5 O), Zn at 2.43 Å (4 O), Zn at 2.49 Å (5 O)", "atoms_within_3.5_Å_of_the_moving_O_xyz": "O 0.00 0.00 0.00; Zn 1.12 0.88 1.20; Zn -0.59 -0.74 -1.70; Zn -0.66 -1.77 0.87; Zn -2.24 0.34 0.87; Zn 1.97 0.68 -1.36; O -1.63 -2.09 -0.88; O -1.37 -0.39 2.44; O 0.93 -0.40 -2.91; O -2.13 2.20 0.32; O -1.51 0.77 -2.59; O 1.02 -2.79 0.99; O 2.77 1.66 0.21; O 2.26 -0.13 2.49; Zn -0.63 3.07 1.24; O 0.52 2.12 2.58; Zn -2.01 2.32 -1.67", "imaginary_wavenumber_cm⁻¹": 111}, "end": {"metals_about_the_emptied_site": "Zn4"}, "end_over_the_start_eV": {"r²SCAN": 1.1, "HSE06": 1.22, "DD-PBE0": 1.23, "HISS": 1.36, "HSE06, relaxed": 1.22}, "barrier_eV": {"r²SCAN": 1.26, "HSE06": 1.35, "DD-PBE0": 1.35, "HISS": 1.45, "HSE06, relaxed": 1.35}, "barrier's_range_across_methods": {"eV": 0.2, "percent_of_their_mean": 14}, "zero-point_change_eV": -0.05, "rates": {"100 °C": {"prefactor_THz": 120.0, "log10_of_the_rate_per_second": {"r²SCAN": -2.9, "HSE06": -4.2, "DD-PBE0": -4.2, "HISS": -5.5, "HSE06, relaxed": -4.2}, "range_in_decades": 2.6}, "250 °C": {"prefactor_THz": 110.0, "log10_of_the_rate_per_second": {"r²SCAN": 1.9, "HSE06": 1.0, "DD-PBE0": 1.0, "HISS": 0.1, "HSE06, relaxed": 1.0}, "range_in_decades": 1.9}, "400 °C": {"prefactor_THz": 110.0, "log10_of_the_rate_per_second": {"r²SCAN": 4.6, "HSE06": 3.9, "DD-PBE0": 3.9, "HISS": 3.2, "HSE06, relaxed": 3.9}, "range_in_decades": 1.5}}}, {"hop": "the vacancy moves", "saddles_on_the_way": 2, "film's_change": {"furthest_move": "O by 2.13 Å", "move_over_0.5_Å": "5 O and 5 Zn", "bonds_broken": "8 Zn–O", "bonds_made": "1 In–O and 8 Zn–O"}, "saddle": {"its_unstable_mode_moves_most": "Zn", "moving_O's_metals": "Zn at 1.92 Å (3 O), Zn at 2.01 Å (4 O), Zn at 2.25 Å (4 O), Zn at 2.45 Å (4 O)", "atoms_within_3.5_Å_of_the_moving_O_xyz": "O 0.00 0.00 0.00; Zn 1.40 1.07 -0.76; Zn -1.60 0.81 -0.92; Zn -0.01 1.70 1.47; Zn 0.14 -2.42 -0.31; O -0.94 2.52 -0.07; Zn 2.00 -1.23 1.53; O 2.83 0.27 0.32; Zn -1.19 -1.46 2.19; O -1.57 -2.45 0.50; O 2.06 -2.56 0.15; O -3.32 -0.12 -0.79; O 0.57 -1.89 2.86; Zn -0.22 -1.65 -3.05", "imaginary_wavenumber_cm⁻¹": 74}, "end": {"metals_about_the_emptied_site": "Zn4"}, "end_over_the_start_eV": {"r²SCAN": 1.14, "HSE06": 1.25, "DD-PBE0": 1.26, "HISS": 1.39, "HSE06, relaxed": 1.25}, "barrier_eV": {"r²SCAN": 1.42, "HSE06": 1.59, "DD-PBE0": 1.6, "HISS": 1.87, "HSE06, relaxed": 1.59}, "barrier's_range_across_methods": {"eV": 0.45, "percent_of_their_mean": 28}, "zero-point_change_eV": -0.08, "rates": {"100 °C": {"prefactor_THz": 860.0, "log10_of_the_rate_per_second": {"r²SCAN": -4.3, "HSE06": -6.6, "DD-PBE0": -6.7, "HISS": -10.4, "HSE06, relaxed": -6.6}, "range_in_decades": 6.1}, "250 °C": {"prefactor_THz": 670.0, "log10_of_the_rate_per_second": {"r²SCAN": 1.1, "HSE06": -0.5, "DD-PBE0": -0.6, "HISS": -3.2, "HSE06, relaxed": -0.5}, "range_in_decades": 4.4}, "400 °C": {"prefactor_THz": 610.0, "log10_of_the_rate_per_second": {"r²SCAN": 4.1, "HSE06": 2.8, "DD-PBE0": 2.8, "HISS": 0.8, "HSE06, relaxed": 2.9}, "range_in_decades": 3.4}}}]}, {"charge": "0", "start": {"vacant_O_site_in_the_perfect_film": {"its_metals_(and_how_many_O_each_has)": "Zn at 1.97 Å (3 O), Zn at 2.10 Å (4 O), Zn at 2.11 Å (4 O), Zn at 2.12 Å (4 O), In at 2.29 Å (5 O)", "Bader_charge_e": -1.31, "electron's_potential_energy_over_the_mean_at_O_eV": -0.46}, "trapped_electrons": {"of_the_highest_filled_level": "Zn with 3 O has 12% (and gains 0.38 e), Zn with 3 O has 10% (and gains 0.25 e), In with 4 O has 10% (and gains 0.36 e)", "closest_of_those_metals": "Zn–In at 2.68 Å, against 3.00 in the perfect film"}}, "search": "12 relaxations at neighbouring places, 16 NEBs and 20 saddles", "ionising": "It can give electrons to the conduction band. In r²SCAN the lowest such way found has its top 0.34 eV over the start. That is only an upper bound, and has no rate, since the band lies well over its true edge at this k-point.", "hops": "None with a converged saddle and its electrons trapped all the way was found within about 3.5 eV, which doesn't show that there is none."}], "note_on_the_runs": "A run of rough relaxations has up to four, with the time of all and the steps of the longest.", "run_times": ["rough r²SCAN relaxations of a search, in our DFT code, 6 runs (149 atoms): 198 to 867 s each on 4 vCPUs (AMD EPYC, Intel Xeon).", "rough r²SCAN bands, with their saddles and descents, in our DFT code, 37 runs (149 atoms): 92 to 2,159 s each on 8 vCPUs (AMD EPYC, Intel Xeon).", "r²SCAN saddle search and single point, in our DFT code, 4 runs (149 atoms): 186 to 255 s each on 8 vCPUs (AMD EPYC, Intel Xeon).", "single points in HSE06, DD-PBE0, HISS, with the search for lower states, in our DFT code, 5 runs (149 atoms): 34 to 40 s each on one H100.", "HSE06 saddle search and single point, in our DFT code (149 atoms): 627 s on 16 vCPUs (AMD EPYC).", "r²SCAN relaxation and single point, in our DFT code, 3 runs (149 atoms): 175 to 199 s each on 8 vCPUs (AMD EPYC, Intel Xeon).", "single points in HSE06, DD-PBE0, HISS, with the search for lower states, in our DFT code (149 atoms): 497 s on 16 vCPUs (AMD EPYC).", "HSE06 relaxation and single point, in our DFT code, 3 runs (149 atoms): 20 to 27 s each on one H100.", "the whole cell's rough r²SCAN force constants, by finite differences, in our DFT code, 2 runs (149 atoms): 8,960 to 10,751 s each on 4 vCPUs (AMD EPYC).", "the whole cell's rough r²SCAN force constants, by finite differences, in our DFT code, 3 runs (149 atoms): 137 to 140 s each on one H100.", "HSE06 saddle search and single point, in our DFT code, 2 runs (149 atoms): 26 to 29 s each on one H100.", "single point with r²SCAN, then the RPA, in our DFT code, 2 runs (149 atoms): 65 to 78 s each on one H100.", "single points in r²SCAN, HSE06, DD-PBE0, HISS, with the search for lower states, in our DFT code, 2 runs (149 atoms): 51 to 54 s each on one H100."]}